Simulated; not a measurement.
{"film": "amorphous In–Zn oxide (In:Zn = 1:1)", "defect": "a doubly ionised oxygen vacancy", "series": "Oxygen vacancies in whole cells of amorphous In–Ga–Zn oxides, from film to film", "method": "Plane-wave PAW DFT in our DFT code, at the one k-point (¼, ¼, ¼) and at the film's own fixed lattice. r²SCAN found the structures, with the middle of a smooth cutoff at 330 eV in the searches and then at 540 eV. HSE06, DD-PBE0 and HISS are single points at those structures, at 510 eV. DD-PBE0 has 1/ε∞ = 0.248 of exact exchange, by the film's calculated ε∞, and HISS is a double range-separated hybrid. An even number of electrons was relaxed without spin, and then tested for a lower magnetic state in r²SCAN, but not in the hybrids. \"HSE06, relaxed\" has each structure converged again in HSE06. The search alone was at the k-point (½, ½, ½). A site is named by the metals about its O in the perfect film. A vacancy's site is the O's place that is left over when all O are matched to those by the least movement. The vacancy was relaxed at every O, and again with each near O halfway into it. Further starts came from a learned potential, which relaxed nine hard shakes at every O, and annealed the 16 lowest sites for 16 ps at up to 900 K. The neutral vacancy was relaxed at every O and about the lowest ionised forms, with metals drawn together, but had no anneal of its own, which may raise the level. A neutral form counts only if it keeps its electrons, though one that gives them to the conduction band may lie lower. A minimum or a hop wasn't kept if its atoms that move over 0.5 Å (16 or more, for a neutral form) form a chain across the cell, and so join their own images. A glass can relax for good when it's disturbed. So at low or limiting minima the defect was undone and the film relaxed, and any gain of over 0.05 eV was added back there, and at each minimum that is nearer to that film than to the first. That test can miss a gain, so a low site may still owe some of its depth to one. It can also find a gain that a form hadn't taken, which puts that form too high. A vacancy's O was put back in its own place and in other holes, 24 of them for the lowest sites. Hops between those minima were then tried in rounds, the likeliest to carry the flow first, by nudged elastic bands, and each saddle was converged and relaxed down both sides. It gets the lesser of their gains, and lies no lower than either. A converged elastic band also joins its own ends, at its top, and a low one that failed to was run longer, with twice the images. A band can step over a narrow saddle or a gain, or pass through a minimum or a hop that spans the cell, and so may join its ends too low. A minimum's chain across the cell was counted from the first film. But once the search had ended, up to two refused minima of charge +2 were tested further, if they lay over 0.05 eV under the lowest and had no chain as counted from a film that had relaxed for good. Each was kept if it stayed that low after more tests for a gain, and also after allowing for its change against plain vacancies in a cell four times as large. A gain that those tests found was also added back at any kept minimum that is nearer to its film than to every earlier one. The long-range barrier is the top of the lowest way that was found from a site to its own periodic image, over the cell's lowest site, without the zero-point energy. The diffusivity D is that of one defect in equilibrium on the whole periodic network, as the mean of three axes. The search aims at the lowest way in any direction, so D is often that of one channel, which repeats from cell to cell. Rates are from harmonic transition-state theory with quantum modes and no thermal expansion, times Skodje and Truhlar's tunnelling factor for a parabolic barrier. A prefactor is one saddle's rate divided by exp(−barrier/kT), so it includes the zero-point energy, which the barrier leaves out. Every method's rate has r²SCAN's prefactor, in which any other mode within 15 cm⁻¹ of zero counts as 15. The modes are the whole cell's, at the search's settings. A site's share of the time includes its vibrations' free energy, and a rate from the lowest site counts only for that site's share. Only the sites and saddles that matter most were converged at 540 eV, and have their own hybrids and modes. The rest keep the search's energies, moved as those moved on average, though a hybrid can reorder them by a few tenths of an eV. A linear fit of ours, of the hybrids' energies to interatomic distances, then picked any further minima of charge +2 that a hybrid might put under the lowest, and up to three of those were converged too. One was passed over if it lay in another relaxed film, or if its own or a neighbour's undoing showed a gain in r²SCAN, or by that fit one of over half its depth in a hybrid. No value is the fit's. It also picked saddles to converge, where their assumed heights made a hybrid's way across seem too low or too high. A step's free energy is never taken as lower than that of either end. Where unconverged minima more than halved D in that way, the weightiest were converged too. A missed hop would make D too low, and a missed deeper site too high. A real film also has rarer and deeper sites than one cell, and other defects that trap, so fewer defects should move more slowly there. A formation energy has the Fermi level at the same method's conduction edge, with the atoms at rest, counts O from ½O₂ and H from ½H₂, and has Kumagai and Oba's correction for a charge's images, as the mean over the cell's converged structures at that charge. The level is the Fermi level at which the lowest forms that were found at the two charges tie, wherever they lie in the cell. It's counted from that edge, so one in the gap is negative. D is the vacancy's, as the net flow of O that it carries, and not a tracer's. D at the edge is for the Fermi level at the conduction edge, if the ionised vacancy freely becomes the cell's lowest neutral one, which is assumed not to move. That one's hops would raise it, and a lower neutral form would lower it. It leaves out the charge +1, and the change in vibrations between those two. In, Ga and Zn count as bonded to O within 2.65, 2.35 and 2.5 Å, and to H within 2.45, 2.2 and 2.25. A bond to O is broken or made if it passes that by 0.15 Å on both sides.", "film's_making": "The film is modelled by 7 cubic, periodic and stoichiometric cells of 162 atoms, with no surface and no hydrogen of their own. A learned potential cooled each from a melt, at 10 K/ps from 1,900 to 700 K, at no pressure. 5 more of this film's cells were dropped for beginning to crystallise. r²SCAN relaxed the cells to zero pressure, though a cube keeps a shear stress of about 1 GPa, and aged them: it put a vacancy (neutral, and +2) or a proton at each O, or a hydride beside each metal atom, relaxed, undid that and relaxed again, and kept any form that was over 0.04 eV lower with no O–O or metal–metal bond. A wider search can still find lower ones. A sputtered or ALD film isn't made so, and its structure may differ.", "known_errors": "An ionised vacancy's change fills much of so small a cell, so one cell's figures are rough. In six cells of different compositions, r²SCAN's search went on with more starts at every O, about 65% more hops and a longer anneal at 1,000 K. That found a lower way across in three, by 0.10 to 0.32 eV, and moved the barrier by 0.13 eV (root mean square; 9%) and D at 300 °C by 0.9 of a decade. In 12 cells the lowest site and the two weightiest saddles were converged again in a cell eight times as large, in r²SCAN at the lower cutoff and with no new search. The heights of 19 saddles moved by 0.27 eV (root mean square; 19% of the mean barrier), and by up to 0.8, while 5 didn't converge. None of those cells was of lowered density. A minimum that is nearer to several relaxed films than to the first takes the greatest of their gains, which may be too much. At the search's own sites every method takes r²SCAN's gain, which the lowest has in about a third of the cells. Some of a site's depth in a hybrid may be a gain of the film's that r²SCAN lacks. The remaining tests were of single hops in such films. At the full cutoff and with opposite finite differences, 12 hops' r²SCAN prefactors moved by 0.08 of a decade (root mean square; 20%), but the harmonic approximation itself wasn't tested. At the same structures, 31 r²SCAN barriers differed in VASP by 0.05 eV (root mean square; 6%). Against the RPA at the same structures, 36 barriers of defects with H were on average 12% lower in r²SCAN, and 7 to 8% in HSE06 and DD-PBE0, while HISS's scattered by 12%. For 24 of bare vacancies, the root mean square difference was 5% in HSE06 and DD-PBE0, 10% in r²SCAN and 14% in HISS.", "lab_check": "We found no measured barrier or rate that is known to be this defect's, so these values are unchecked. Models of films' anneals and transistors' drift that were built on like calculations have missed their tests against measurements.", "cell": {"name": "cell 4", "atoms": "In36 Zn36 O90", "side_Å": 12.76, "film's_density_g/cm³": 6.32, "defects_per_cm³": "5e+20"}, "search": "654 relaxations and 630 tried hops gave 462 minima and 317 saddles that were kept. Of those, 7 sites and 19 tops were converged at 540 eV and kept, which in r²SCAN at 300 °C have 98% of the defect's time and 43% of the resistance. The main ones are given.", "lowest_sites": [{"site": "O 158 (In3Zn)", "film's_change": {"furthest_move": "O by 1.39 Å", "move_over_0.5_Å": "3 O, 3 Zn and 4 In", "bonds_broken": "3 In–O and 2 Zn–O", "bonds_made": "3 In–O and 3 Zn–O"}, "over_the_lowest_eV": {"r²SCAN": 0.0, "HSE06": 0.05, "DD-PBE0": 0.04, "HISS": 0.18, "HSE06, relaxed": 0.01}, "share_of_the_defect's_time_in_r²SCAN": {"100 °C": "26%", "400 °C": "13%"}, "notes": ["Converging it again in HSE06 moved an atom by 0.6 Å, to the same structure as another site, so the two count once in relaxed HSE06."]}, {"site": "O 158 (In3Zn)", "film's_change": {"furthest_move": "O by 1.39 Å", "move_over_0.5_Å": "3 O, 2 Zn and 4 In", "bonds_broken": "3 In–O and 1 Zn–O", "bonds_made": "3 In–O and 2 Zn–O"}, "over_the_lowest_eV": {"r²SCAN": 0.02, "HSE06": 0.03, "DD-PBE0": 0.03, "HISS": 0.12, "HSE06, relaxed": 0.01}, "share_of_the_defect's_time_in_r²SCAN": {"100 °C": "29%", "400 °C": "21%"}}, {"site": "O 72 (In3Zn)", "film's_change": {"furthest_move": "Zn by 1.26 Å", "move_over_0.5_Å": "3 Zn, 5 O and 3 In", "bonds_broken": "4 In–O and 1 Zn–O", "bonds_made": "4 In–O and 2 Zn–O"}, "over_the_lowest_eV": {"r²SCAN": 0.06, "HSE06": 0.0, "DD-PBE0": 0.0, "HISS": 0.0, "HSE06, relaxed": 0.0}, "share_of_the_defect's_time_in_r²SCAN": {"100 °C": "10%", "400 °C": "14%"}}, {"site": "O 72 (In3Zn)", "film's_change": {"furthest_move": "Zn by 1.29 Å", "move_over_0.5_Å": "4 Zn, 4 O and 3 In", "bonds_broken": "4 In–O and 2 Zn–O", "bonds_made": "3 In–O and 3 Zn–O"}, "over_the_lowest_eV": {"r²SCAN": 0.06, "HSE06": 0.03, "DD-PBE0": 0.03, "HISS": 0.06, "HSE06, relaxed": 0.0}, "share_of_the_defect's_time_in_r²SCAN": {"100 °C": "22%", "400 °C": "30%"}, "notes": ["Converging it again in HSE06 moved an atom by 0.6 Å, to the same structure as another site, so the two count once in relaxed HSE06."]}], "lowest_way_across_in_r²SCAN": {"steps": 11, "sites": "O 72 (In3Zn), O 146 (In3Zn), O 92 (In3), O 112 (In4), O 105 (In2Zn2), O 122 (In3), O 72 (In3Zn), O 158 (In3Zn), O 72 (In3Zn)"}, "limiting_steps": [{"step": "O moves into the vacancy", "top": "a saddle", "sites": ["InZn3", "In2Zn2"], "O_moves_Å": 2.21, "film's_change": {"furthest_move": "O by 2.21 Å", "move_over_0.5_Å": "8 O, 2 Zn and 1 In", "bonds_broken": "5 In–O and 2 Zn–O", "bonds_made": "7 In–O and 3 Zn–O"}, "moving_O's_metals": "Zn at 1.89 Å (4 O), Zn at 1.92 Å (4 O), In at 2.17 Å (5 O)", "atoms_within_3.5_Å_of_the_moving_O_xyz": "O 0.00 0.00 0.00; Zn 0.50 1.50 1.04; Zn 0.76 -0.26 -1.74; In -0.07 -2.08 0.60; O 1.78 -1.79 -1.03; In -1.59 1.57 -1.84; O -1.41 2.31 1.22; O -0.85 -0.43 -2.86; O -2.99 0.56 -0.58; O -0.74 -1.85 2.55; O 0.78 0.91 3.06; O -0.73 -3.11 -1.05; Zn 1.05 -1.00 3.05; O 2.63 -1.26 1.84; O -0.45 3.23 -1.13; Zn -1.05 1.48 2.94", "imaginary_wavenumber_cm⁻¹": 42, "over_the_lowest_site_eV": {"r²SCAN": 1.45, "HSE06": 1.76, "DD-PBE0": 1.75, "HISS": 2.2, "HSE06, relaxed": 1.74}, "prefactor_from_r²SCAN's_lowest_site_THz": {"100 °C": 3300.0, "200 °C": 2600.0, "300 °C": 2200.0, "400 °C": 2100.0}, "share_of_the_network's_resistance_in_r²SCAN": {"100 °C": "47%", "400 °C": "14%"}}, {"step": "the film rearranges about the defect", "top": "a saddle", "sites": ["In3Zn"], "O_moves_Å": 1.37, "film's_change": {"furthest_move": "O by 1.37 Å", "move_over_0.5_Å": "2 O and 2 Zn", "bonds_broken": "2 Zn–O", "bonds_made": "1 In–O and 3 Zn–O"}, "moving_O's_metals": "In at 2.08 Å (5 O), In at 2.11 Å (6 O), Zn at 2.42 Å (4 O)", "atoms_within_3.5_Å_of_the_moving_O_xyz": "O 0.00 0.00 0.00; In -0.56 -0.67 -1.89; In -0.12 0.79 1.96; Zn 2.39 -0.19 0.35; Zn -1.76 1.73 -0.76; O -0.19 1.36 -2.24; O -0.72 -1.25 2.39; O 1.79 -0.27 2.17; In -1.99 -1.87 0.81; O -0.98 -2.53 -1.00; O -1.90 1.94 1.23; O 0.92 2.67 1.10; In 1.10 2.67 -1.07; O 2.76 1.19 -0.98; Zn 1.04 -2.13 2.51", "imaginary_wavenumber_cm⁻¹": 160, "over_the_lowest_site_eV": {"r²SCAN": 1.33, "HSE06": 1.57, "DD-PBE0": 1.57, "HISS": 1.94, "HSE06, relaxed": 1.57}, "prefactor_from_r²SCAN's_lowest_site_THz": {"100 °C": 280.0, "200 °C": 230.0, "300 °C": 210.0, "400 °C": 200.0}, "share_of_the_network's_resistance_in_r²SCAN": {"100 °C": "6%", "400 °C": "3%"}}, {"step": "O moves into the vacancy", "top": "a saddle", "sites": ["In2Zn", "In3Zn"], "O_moves_Å": 2.09, "film's_change": {"furthest_move": "O by 2.09 Å", "move_over_0.5_Å": "4 O, 1 Zn and 2 In", "bonds_broken": "3 In–O and 2 Zn–O", "bonds_made": "2 In–O and 3 Zn–O"}, "moving_O's_metals": "In at 1.98 Å (5 O), In at 2.08 Å (6 O), Zn at 2.18 Å (6 O)", "atoms_within_3.5_Å_of_the_moving_O_xyz": "O 0.00 0.00 0.00; In 1.91 0.54 -0.07; In -1.54 0.24 1.38; Zn 0.42 -1.90 0.97; O -1.73 -1.76 0.79; Zn -1.52 -2.04 -1.13; O 1.85 -0.67 -2.21; O 0.02 -0.80 2.85; O 0.26 -2.86 -0.87; O 2.67 -1.28 0.62; O -0.76 2.08 2.19; O -2.68 1.74 0.21; O 2.01 2.07 1.59; In 0.98 0.97 3.11", "imaginary_wavenumber_cm⁻¹": 63, "over_the_lowest_site_eV": {"r²SCAN": 1.43, "HSE06": 1.63, "DD-PBE0": 1.63, "HISS": 1.89, "HSE06, relaxed": 1.65}, "prefactor_from_r²SCAN's_lowest_site_THz": {"100 °C": 180.0, "200 °C": 170.0, "300 °C": 160.0, "400 °C": 160.0}, "share_of_the_network's_resistance_in_r²SCAN": {"100 °C": "5%", "400 °C": "6%"}}, {"step": "O moves into the vacancy", "top": "a saddle", "sites": ["In3Zn", "In3Zn"], "O_moves_Å": 1.66, "film's_change": {"furthest_move": "O by 1.66 Å", "move_over_0.5_Å": "3 O and 1 In", "bonds_broken": "2 In–O and 1 Zn–O", "bonds_made": "2 In–O"}, "moving_O's_metals": "In at 2.02 Å (5 O), In at 2.05 Å (5 O), In at 2.55 Å (5 O)", "atoms_within_3.5_Å_of_the_moving_O_xyz": "O 0.00 0.00 0.00; In 0.64 1.53 1.15; In -1.33 -1.55 0.17; In 1.04 1.06 -2.07; O 1.79 2.13 -0.56; O 1.58 -1.01 -2.17; O -1.80 -1.62 -1.80; Zn 1.48 -2.08 1.62; O 0.64 -3.04 0.26; O -0.02 0.89 3.15; O -1.40 -2.34 2.04; O -2.47 1.87 1.47", "imaginary_wavenumber_cm⁻¹": 89, "over_the_lowest_site_eV": {"r²SCAN": 1.36, "HSE06": 1.39, "DD-PBE0": 1.39, "HISS": 1.53, "HSE06, relaxed": 1.38}, "prefactor_from_r²SCAN's_lowest_site_THz": {"100 °C": 74.0, "200 °C": 81.0, "300 °C": 85.0, "400 °C": 88.0}, "share_of_the_network's_resistance_in_r²SCAN": {"100 °C": "2%", "400 °C": "1%"}, "sets_the_barrier_in": ["r²SCAN"]}, {"step": "O moves into the vacancy", "top": "a saddle", "sites": ["In2Zn2", "In4"], "O_moves_Å": 1.93, "film's_change": {"furthest_move": "O by 1.93 Å", "move_over_0.5_Å": "1 O", "bonds_broken": "2 In–O and 2 Zn–O", "bonds_made": "3 Zn–O"}, "moving_O's_metals": "In at 2.04 Å (5 O), In at 2.05 Å (5 O)", "atoms_within_3.5_Å_of_the_moving_O_xyz": "O 0.00 0.00 0.00; In 2.00 0.19 -0.34; In -1.37 -1.29 -0.81; Zn 0.68 -1.39 1.97; O -1.18 -0.53 2.26; In -1.40 1.52 1.77; O 2.10 -0.06 1.89; In 0.35 2.68 -0.95; O 1.22 1.20 -2.30; O -1.14 -0.93 -2.91; O -3.08 -0.07 -1.26; O 2.40 2.32 -0.34; O -0.32 3.25 0.96", "imaginary_wavenumber_cm⁻¹": 111, "over_the_lowest_site_eV": {"r²SCAN": 1.28, "HSE06": 1.41, "DD-PBE0": 1.41, "HISS": 1.69, "HSE06, relaxed": 1.4}, "prefactor_from_r²SCAN's_lowest_site_THz": {"100 °C": 160.0, "200 °C": 150.0, "300 °C": 140.0, "400 °C": 140.0}, "share_of_the_network's_resistance_in_r²SCAN": {"100 °C": "0%", "400 °C": "0%"}, "sets_the_barrier_in": ["HSE06", "DD-PBE0", "HISS", "HSE06, relaxed"]}], "long-range_barrier_eV": {"r²SCAN": 1.36, "HSE06": 1.41, "DD-PBE0": 1.41, "HISS": 1.69, "HSE06, relaxed": 1.4}, "its_range_across_methods": {"eV": 0.33, "percent_of_their_mean": 23}, "that_barrier_plus_the_lowest_site's_formation_energy_eV": {"r²SCAN": 2.68, "HSE06": 2.73, "DD-PBE0": 3.33, "HISS": 3.87, "HSE06, relaxed": 2.75}, "plainly_relaxed_vacancies_over_the_lowest_site_in_r²SCAN_eV": {"least": 0.18, "median": 1.4}, "level_(+2/0)_between_the_lowest_forms,_from_the_conduction_edge_eV": {"r²SCAN": 0.49, "HSE06": 0.32, "DD-PBE0": 0.03, "HISS": 0.05, "HSE06, relaxed": 0.3}, "diffusivity": {"100 °C": {"log10_of_D_in_cm²/s": {"r²SCAN": -19.0, "HSE06": -20.5, "DD-PBE0": -20.6, "HISS": -23.3, "HSE06, relaxed": -20.3}, "range_in_decades": 4.3, "log10_of_D_at_the_edge": "the same"}, "200 °C": {"log10_of_D_in_cm²/s": {"r²SCAN": -15.3, "HSE06": -16.6, "DD-PBE0": -16.6, "HISS": -18.6, "HSE06, relaxed": -16.3}, "range_in_decades": 3.4, "log10_of_D_at_the_edge": {"r²SCAN": -15.3, "HSE06": -16.6, "DD-PBE0": -16.7, "HISS": -18.6, "HSE06, relaxed": -16.3}}, "300 °C": {"log10_of_D_in_cm²/s": {"r²SCAN": -12.8, "HSE06": -14.0, "DD-PBE0": -14.0, "HSE06, relaxed": -13.8}, "range_in_decades": 2.8, "log10_of_D_at_the_edge": {"r²SCAN": -12.8, "HSE06": -14.0, "HSE06, relaxed": -13.8}}, "400 °C": {"log10_of_D_in_cm²/s": {"r²SCAN": -11.2, "HSE06": -12.2, "DD-PBE0": -12.2, "HISS": -13.5, "HSE06, relaxed": -11.9}, "range_in_decades": 2.3, "log10_of_D_at_the_edge": {"r²SCAN": -11.2, "HSE06": -12.2, "DD-PBE0": -12.3, "HISS": -13.5, "HSE06, relaxed": -11.9}}}, "Arrhenius_fit_of_D": {"activation_energy_eV": {"r²SCAN": 1.3, "HSE06": 1.38, "DD-PBE0": 1.39, "HISS": 1.62, "HSE06, relaxed": 1.39}, "log10_of_D0_in_cm²/s": {"r²SCAN": -1.4, "HSE06": -1.8, "DD-PBE0": -1.8, "HISS": -1.3, "HSE06, relaxed": -1.5}}, "notes": ["The defect was undone at 54 minima of charge +2, and gains of up to 0.05 eV were added back at 12 of all 462.", "In the search's r²SCAN a refused minimum lay 0.89 eV (66% of the long-range barrier) under the lowest site, in a film that had relaxed for good, with the gain that was then known added back. It wasn't kept, as its own or a neighbouring minimum's test found a still lower film, though it may not have taken all that gain.", "At 1 of the converged sites and tops the run in relaxed HSE06 failed or moved away, so the HSE06 single point stands in, plus the others' mean change on relaxing."], "run_times": ["rough r²SCAN relaxations of a search, in our DFT code, 45 runs (162 atoms): 39 to 708 s each on 8 vCPUs (AMD EPYC, Intel Xeon).", "rough r²SCAN searches for saddles, from guesses or nudged elastic bands, with their descents, in our DFT code, 210 runs (161 atoms): 29 to 136 s each on one H200.", "rough r²SCAN relaxations of a search, in our DFT code, 173 runs (162 atoms): 8 to 37 s each on one H200.", "rough r²SCAN nudged elastic bands with twice the images, and their saddles and descents, in our DFT code (161 atoms): 53 s on one H200.", "rough r²SCAN relaxations of a search, in our DFT code, 16 runs (162 atoms): 62 to 980 s each on 4 vCPUs (AMD EPYC, Intel Xeon).", "r²SCAN relaxation and single point, in our DFT code, 7 runs (161 atoms): 13 to 19 s each on one H200.", "single points in HSE06, DD-PBE0, HISS, with the search for lower states, in our DFT code, 19 runs (161 atoms): 38 to 63 s each on one H200.", "HSE06 relaxation and single point, in our DFT code, 7 runs (161 atoms): 19 to 30 s each on one H200.", "the whole cell's rough r²SCAN force constants, by finite differences, in our DFT code, 19 runs (161 atoms): 116 to 152 s each on one H200.", "r²SCAN saddle search and single point, in our DFT code, 12 runs (161 atoms): 12 to 18 s each on one H200.", "HSE06 saddle search and single point, in our DFT code, 11 runs (161 atoms): 25 to 46 s each on one H200.", "the molecule O₂ in each method, in our DFT code (2 atoms): 44 s on one H200.", "r²SCAN saddle search and single point, in our DFT code, 7 runs (161 atoms): 277 to 475 s each on 8 vCPUs (Intel Xeon).", "single points in HSE06, DD-PBE0, HISS, with the search for lower states, in our DFT code, 7 runs (161 atoms): 37 to 70 s each on one H100.", "HSE06 saddle search and single point, in our DFT code, 7 runs (161 atoms): 28 to 39 s each on one H100.", "the whole cell's rough r²SCAN force constants, by finite differences, in our DFT code, 7 runs (161 atoms): 121 to 153 s each on one H100."]}